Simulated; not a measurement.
{"formula": "Ag2ScO4", "space_group": "C2/c", "property": "orbital make-up of the electronic states", "method": {"name": "r²SCAN, with Löwdin's projections of the states", "program": "our DFT code", "known_error": "In our tests on 61 crystals, our DFT code and VASP agreed within 0.05 eV on a centre and 1 point on a share nine times in ten, but another choice of orbitals often changes a share by 10 to 60% of itself, and typically moves a centre by 0.1 eV, or by 0.3 for an early metal's d and 0.7 for a metal's p."}, "notes": ["Our DFT code projects the states on free atoms' orbitals, made orthogonal by Löwdin's method, and our own script averages over energy, so counts and shares are approximate.", "A shell's centre is the mean energy of the middle 80% of its filled states, over all its element's atoms, and its marks are the means around their 10% and 90% points. Its count includes its share of the bonds, so a formally empty shell has one too.", "What a shell has below the lowest energy that is counted, as in the 2s bands of N, O and F, is left out, so its count can be short.", "Energies are from the valence-band top, and states are counted down to −12 eV. A shell may have gaps between its marks, so its centre is a mean and needn't be a level. Weight in a distant band can pull a mark far out, and the centre too.", "The shares of the highest filled and the lowest empty state are means over any states that are degenerate with them. Those within 0.3 eV can differ, since a flatter band nearby can outweigh that state.", "The rest of the states lies in shells that aren't named, such as most elements' outer s, or in no orbital, as between the atoms. Most metals' empty p shells aren't projected on, so their neighbours' counts and shares take in part of that weight.", "The d shell of Sc is wide enough to take in part of the neighbours' states, so its weight in the filled states can be too high.", "The remaining notes are on the crystal's structure and ground state.", "r²SCAN can choose the wrong magnetic order, or give one to a crystal that really has none."], "caution": "The crystal's structure or ground state is in some doubt; see the notes after the results.", "values": {"filled_shells": {"Ag 4d": {"electrons_per_atom": 9.3, "centre_eV": -4.68, "lower_mark_eV": -6.7, "upper_mark_eV": -2.2}, "Sc 3d": {"electrons_per_atom": 1.1, "centre_eV": -3.59, "lower_mark_eV": -6.4, "upper_mark_eV": -1.7}, "O 2p": {"electrons_per_atom": 4.9, "centre_eV": -3.47, "lower_mark_eV": -6.5, "upper_mark_eV": -1.6}}, "shares_within_0.3_eV_of_the_valence_band_top_percent": {"O 2p": 59, "Ag 4d": 34, "Sc 3d": 4, "the rest": 4}, "shares_within_0.3_eV_of_the_conduction_band_bottom_percent": {"O 2p": 55, "Ag 4d": 35, "Sc 3d": 5, "the rest": 5}, "shares_of_the_highest_filled_state_percent": {"O 2p": 62, "Ag 4d": 32, "Sc 3d": 3, "the rest": 3}, "shares_of_the_lowest_empty_state_percent": {"O 2p": 52, "Ag 4d": 37, "Sc 3d": 4, "the rest": 6}}, "structure": {"cell": {"a": 7.904, "b": 9.799, "c": 5.687, "beta": 132.78}, "sites": [["Ag", "4a", 0, 0, 0], ["Ag", "4c", 0.25, 0.25, 0], ["Sc", "4e", 0, 0.3729, 0.25], ["O", "8f", 0.1694, 0.4296, 0.079], ["O", "8f", 0.1783, 0.1846, 0.2573]], "relaxed_in": "r²SCAN", "starting_structure": "a guess, made by putting other elements into another crystal's structure, and relaxing or resizing it with learned potentials"}, "ground_state": {"method": "r²SCAN", "program": "our DFT code", "energy_above_hull_meV_per_atom": 98, "magnetic_order": "antiferromagnetic"}, "notes_on_the_results": {"notes": ["The remaining notes are on the crystal's structure and ground state.", "Without a U, the gap in r²SCAN of a compound with moments on an open d shell can be several times too narrow."]}, "run_times": {"this_property": ["Our DFT code, r²SCAN single point with density of states (28 atoms, 75 k-points, 600-point k-mesh for the density of states, spin-polarised): 2.3 min on 16 vCPUs (AMD EPYC)."]}}